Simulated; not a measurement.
{"film": "amorphous In–Ga–Zn oxide (In:Ga:Zn = 3:1:2)", "defect": "one H in an oxygen vacancy", "series": "Single H atoms in oxygen vacancies in amorphous In–Ga–Zn oxide (In:Ga:Zn = 3:1:2), from site to site", "method": "Plane-wave PAW DFT in our DFT code, at the one k-point (¼, ¼, ¼) and at the film's own fixed lattice. r²SCAN found the structures, with the middle of a smooth cutoff at 330 eV in the searches and then at 540 eV. HSE06, DD-PBE0 and HISS are single points at those structures, at 510 eV. DD-PBE0 has 1/ε∞ = 0.26 of exact exchange, by the film's calculated ε∞, and HISS is a double range-separated hybrid. An even number of electrons was relaxed without spin, and then tested for a lower magnetic state in r²SCAN, but in the hybrids only at saddles with a narrow gap. \"HSE06, relaxed\" is no single point, but has each structure converged again in HSE06. At each charge DFT relaxed starting structures about the site, and for a full shell that stayed there a learned potential proposed more. The lowest form at the site was taken, which needn't be the lowest in the cell. Where hops were searched, it then settled, step by step, into any lower minimum that it reaches with its electrons kept, either over less than 0.2 eV or, if that minimum is no hop away, by a way no higher than its lowest hop. Values are for the settled form unless they say otherwise. Only forms with the H on metal were searched, and a hydroxyl beside trapped electrons may lie lower. Further electrons count as the defect's if a metal within 4.2 Å of the H has a good share of them, so their trap may be a new bond beside it. Some starts at −1 moved metals or an O by 1 to 3 Å to make room for one, and how fast such a form arises is unknown. The learned potential followed up only the first round of those starts, and only where that gave a new or lower form. A hop moves an O or H by over 1.5 Å to another site, or changes what an H is bonded to. It keeps any trapped electrons at every minimum and saddle on its way, and in r²SCAN has a barrier back of at least 0.15 eV. Its barrier is r²SCAN's highest saddle over the start, with no zero-point energy or correction for images. Where it has several, those within 0.1 eV of that one were tested too, and some lower ones, as where its prefactor is large. Its rate adds the waiting time over any of them that lengthens the wait by a quarter or more in some method. An untested one may still be the slowest. A rate is along that one way, and counts no time in any minimum but the start. A hop's end may fall further. A single hop may be undone, so these aren't the activation energies of diffusion. Climbing-image nudged elastic bands (NEBs) ran towards the likeliest neighbouring minima. A saddle was sought at each hump, and any that converged was relaxed down both sides, until saddles, or NEBs with no hump, joined the two ends, or a few rounds had run. The lowest hops found are given, with each sort of end in turn. Rates are from harmonic transition-state theory with quantum modes and no thermal expansion, times Skodje and Truhlar's tunnelling factor for a parabolic barrier. A prefactor is one saddle's rate divided by exp(−barrier/kT), so it includes the zero-point energy, which the barrier leaves out. Every method's rate has r²SCAN's prefactor, in which any other mode within 15 cm⁻¹ of zero counts as 15. The modes are the whole cell's, at the lower cutoff. Structures and charges are r²SCAN's. In, Ga and Zn count as bonded to O within 2.65, 2.35 and 2.5 Å, and to H within 2.45, 2.2 and 2.25. A bond to O is broken or made if it passes that by 0.15 Å on both sides. Coordinates are in Å from the O, the vacant site, the H or the middle of two H.", "film's_making": "The film is modelled by 7 cubic, periodic and stoichiometric cells of 168 atoms, with no surface and no hydrogen of their own. A learned potential cooled each from a melt, at 10 K/ps from 1,900 to 700 K, at no pressure. 1 more of this film's cells was dropped for beginning to crystallise. r²SCAN relaxed the cells to zero pressure, though a cube keeps a shear stress of about 1 GPa, and aged them: it put a vacancy (neutral, and +2) or a proton at each O, or a hydride beside each metal atom, relaxed, undid that and relaxed again, and kept any form that was over 0.04 eV lower with no O–O or metal–metal bond. A wider search can still find lower ones. A sputtered or ALD film isn't made so, and its structure may differ.", "known_errors": "At 34 sites r²SCAN's search was repeated with twice the effort and another seed. Of their 50 lowest barriers, 37 stayed within 0.05 eV. The rest moved by a median of 24%, and three several-fold, mostly as the defect began in another form. At the full cutoff and with opposite finite differences, 12 hops' r²SCAN prefactors moved by 0.08 of a decade (root mean square; 20%), but the harmonic approximation itself wasn't tested. Converged again in cells eight times as large, in r²SCAN at the lower cutoff, 61 barriers moved by 0.10 eV (root mean square; 12% of their mean), and most where the defect rearranges the film widely. Nine more had saddles whose filled level lay over r²SCAN's conduction edge or within 0.3 eV of it, and at least four of those ionised. Even with their electrons kept at the defect, the nine fell by 25% on average (17% in HSE06 at those structures), and two by over 75%. At the same structures, 31 r²SCAN barriers differed in VASP by 0.05 eV (root mean square; 6%). Against the RPA at the same structures, 36 barriers of defects with H were on average 12% lower in r²SCAN, and 7 to 8% in HSE06 and DD-PBE0, while HISS's scattered by 12%. For 24 of bare vacancies, the root mean square difference was 5% in HSE06 and DD-PBE0, 10% in r²SCAN and 14% in HISS.", "lab_check": "We found no measured barrier or rate that is known to be this defect's, so these values are unchecked. Models of films' anneals and transistors' drift that were built on like calculations have missed their tests against measurements.", "cell": {"atoms": "In36 Ga12 Zn24 O96", "side_Å": 12.97, "film's_density_g/cm³": 6.19}, "site": "cell 1, site 120 (In2Zn2), an O that was chosen at random, apart from its cell's others", "charges": [{"charge": "+1", "start": {"vacant_O_site_in_the_perfect_film": {"its_metals_(and_how_many_O_each_has)": "Zn at 1.96 Å (4 O), Zn at 2.05 Å (4 O), In at 2.11 Å (5 O), In at 2.31 Å (6 O)", "Bader_charge_e": -1.3, "electron's_potential_energy_over_the_mean_at_O_eV": 0.18}, "hydrogen_is": "H on metal", "hydrogen": [{"nearest_O_Å": 2.678, "its_metals": "Zn at 1.80 Å (5 O), In at 1.90 Å (4 O)", "Bader_charge_e": -0.45}]}, "search": "50 relaxations at neighbouring places, 22 NEBs and 28 saddles", "ionising": "It can give electrons to the conduction band, as it becomes a hydroxyl. In r²SCAN the lowest such way found has its top 1.12 eV over the start. That is only an upper bound, and has no rate, since the band lies well over its true edge at this k-point.", "hops": [{"hop": "H moves among the metals", "saddles_on_the_way": 3, "at_the_highest": "a rearrangement on the way", "H_moves_Å": [3.99], "film's_change": {"furthest_move": "O by 1.71 Å", "move_over_0.5_Å": "3 O and 3 Zn", "bonds_broken": "4 Zn–O", "bonds_made": "2 In–O, 1 Ga–O and 2 Zn–O"}, "saddle": {"its_unstable_mode_moves_most": "H", "hydrogen": [{"nearest_O_Å": 2.791, "its_metals": "Zn at 1.73 Å (4 O)", "Bader_charge_e": -0.48}], "atoms_within_3.5_Å_of_the_moving_H_xyz": "H 0.00 0.00 0.00; Zn -0.16 -1.45 -0.92; In 2.20 -1.00 0.81; Zn -1.39 2.18 -0.28; O 0.48 -0.63 -2.68; O 1.73 0.56 2.16; O -1.89 -2.08 -0.37; O 1.28 -2.62 -0.16; O 2.97 0.02 -0.85; O -0.89 1.87 2.34; In 0.93 2.74 1.62; Zn -0.84 0.80 -3.12; Ga 2.16 0.25 -2.53; In 0.02 0.31 3.39; Zn -2.13 -2.13 1.58; O -1.69 -0.79 2.93", "imaginary_wavenumber_cm⁻¹": 224}, "end": {"hydrogen_is": "H on metal", "hydrogen": [{"nearest_O_Å": 2.804, "its_metals": "Zn at 1.66 Å (3 O), Zn at 2.11 Å (4 O)", "Bader_charge_e": -0.45}]}, "end_over_the_start_eV": {"r²SCAN": 0.53, "HSE06": 0.52, "DD-PBE0": 0.52, "HISS": 0.49, "HSE06, relaxed": 0.52}, "barrier_eV": {"r²SCAN": 0.87, "HSE06": 0.88, "DD-PBE0": 0.87, "HISS": 0.87, "HSE06, relaxed": 0.87}, "barrier's_range_across_methods": {"eV": 0.01, "percent_of_their_mean": 1}, "zero-point_change_eV": 0.03, "rates": {"100 °C": {"prefactor_THz": 0.042, "log10_of_the_rate_per_second": {"r²SCAN": -1.1, "HSE06": -1.2, "DD-PBE0": -1.1, "HISS": -1.2, "HSE06, relaxed": -1.1}, "range_in_decades": 0.1, "H's_rate_over_D's": 1.4}, "250 °C": {"prefactor_THz": 0.04, "log10_of_the_rate_per_second": {"r²SCAN": 2.2, "HSE06": 2.2, "DD-PBE0": 2.2, "HISS": 2.2, "HSE06, relaxed": 2.2}, "range_in_decades": 0.1, "H's_rate_over_D's": 1.3}, "400 °C": {"prefactor_THz": 0.039, "log10_of_the_rate_per_second": {"r²SCAN": 4.1, "HSE06": 4.0, "DD-PBE0": 4.1, "HISS": 4.1, "HSE06, relaxed": 4.1}, "range_in_decades": 0.0, "H's_rate_over_D's": 1.3}}}, {"hop": "H moves among the metals", "saddles_on_the_way": 2, "H_moves_Å": [3.87], "film's_change": {"furthest_move": "Zn by 1.14 Å", "move_over_0.5_Å": "3 Zn and 2 O", "bonds_broken": "4 Zn–O", "bonds_made": "1 In–O and 3 Zn–O"}, "saddle": {"its_unstable_mode_moves_most": "H", "hydrogen": [{"nearest_O_Å": 2.417, "its_metals": "Zn at 1.72 Å (4 O), Zn at 1.77 Å (4 O)", "Bader_charge_e": -0.41}], "atoms_within_3.5_Å_of_the_moving_H_xyz": "H 0.00 0.00 0.00; Zn -1.37 -0.64 0.82; Zn 0.38 -0.14 -1.72; O -0.72 1.49 -1.76; O 1.86 -1.30 -1.02; O -0.37 -2.36 0.91; O -1.12 0.55 2.33; In 2.80 0.21 0.09; Zn -2.43 0.72 -1.44; O -3.08 0.49 0.42; In 0.61 1.63 2.67; O 2.26 1.83 1.35; O -0.09 -1.61 -3.04", "imaginary_wavenumber_cm⁻¹": 82}, "end": {"hydrogen_is": "H on metal", "hydrogen": [{"nearest_O_Å": 2.493, "its_metals": "Zn at 1.66 Å (4 O), Zn at 1.83 Å (4 O), Zn at 2.02 Å (4 O)", "Bader_charge_e": -0.45}]}, "end_over_the_start_eV": {"r²SCAN": 0.62, "HSE06": 0.57, "DD-PBE0": 0.57, "HISS": 0.55, "HSE06, relaxed": 0.56}, "barrier_eV": {"r²SCAN": 1.15, "HSE06": 1.17, "DD-PBE0": 1.18, "HISS": 1.19, "HSE06, relaxed": 1.17}, "barrier's_range_across_methods": {"eV": 0.04, "percent_of_their_mean": 3}, "zero-point_change_eV": 0.06, "rates": {"100 °C": {"prefactor_THz": 0.016, "log10_of_the_rate_per_second": {"r²SCAN": -5.4, "HSE06": -5.7, "DD-PBE0": -5.7, "HISS": -5.9, "HSE06, relaxed": -5.6}, "range_in_decades": 0.5, "H's_rate_over_D's": 1.0}, "250 °C": {"prefactor_THz": 0.02, "log10_of_the_rate_per_second": {"r²SCAN": -0.8, "HSE06": -1.0, "DD-PBE0": -1.0, "HISS": -1.2, "HSE06, relaxed": -1.0}, "range_in_decades": 0.3, "H's_rate_over_D's": 1.0}, "400 °C": {"prefactor_THz": 0.021, "log10_of_the_rate_per_second": {"r²SCAN": 1.7, "HSE06": 1.5, "DD-PBE0": 1.5, "HISS": 1.4, "HSE06, relaxed": 1.6}, "range_in_decades": 0.3, "H's_rate_over_D's": 1.0}}}, {"hop": "from H on metal to a hydroxyl", "saddles_on_the_way": 1, "H_moves_Å": [3.12], "film's_change": {"furthest_move": "In by 0.52 Å", "move_over_0.5_Å": "1 In", "bonds_broken": "1 In–O"}, "saddle": {"its_unstable_mode_moves_most": "H", "hydrogen": [{"nearest_O_Å": 1.542, "its_metals": "In at 1.75 Å (3 O), In at 2.34 Å (5 O)", "Bader_charge_e": -0.08}], "atoms_within_3.5_Å_of_the_moving_H_xyz": "H 0.00 0.00 0.00; O 0.22 1.36 0.70; In 0.85 -1.17 -1.00; In -1.51 0.70 1.65; Zn 2.01 1.04 1.45; O 2.14 -0.87 1.80; O 1.49 0.18 -2.60; O -2.49 1.84 0.19; O -2.61 -1.09 1.43; In -0.61 3.11 -0.14; O -0.45 -0.19 3.17; O -0.20 -2.51 -2.25; O -2.75 -0.19 -2.01; O 2.71 -2.00 -0.67; Zn -3.17 -1.36 -0.41", "imaginary_wavenumber_cm⁻¹": 842}, "end": {"hydrogen_is": "a hydroxyl", "hydrogen": [{"nearest_O_Å": 0.982, "next_O_Å": 2.0, "between_those_O_Å": 2.95, "nearest_O's_metals": "Zn at 2.10 Å (4 O), In at 2.16 Å (5 O), In at 2.28 Å (6 O)", "Bader_charge_e": 0.59}], "trapped_electrons": {"of_the_highest_filled_level": "In with 3 O has 30% (and gains 0.90 e), Zn with 5 O has 6% (and gains 0.05 e)", "closest_of_those_metals": "In–Zn at 3.34 Å, against 3.81 in the perfect film"}}, "end_over_the_start_eV": {"r²SCAN": 0.4, "HSE06": 0.3, "DD-PBE0": 0.33, "HISS": 0.47, "HSE06, relaxed": 0.3}, "barrier_eV": {"r²SCAN": 1.28, "HSE06": 1.2, "DD-PBE0": 1.21, "HISS": 1.26, "HSE06, relaxed": 1.2}, "barrier's_range_across_methods": {"eV": 0.08, "percent_of_their_mean": 6}, "zero-point_change_eV": -0.01, "rates": {"100 °C": {"prefactor_THz": 8.5, "log10_of_the_rate_per_second": {"r²SCAN": -4.4, "HSE06": -3.3, "DD-PBE0": -3.5, "HISS": -4.0, "HSE06, relaxed": -3.3}, "range_in_decades": 1.0, "H's_rate_over_D's": 1.9}, "250 °C": {"prefactor_THz": 6.9, "log10_of_the_rate_per_second": {"r²SCAN": 0.5, "HSE06": 1.2, "DD-PBE0": 1.1, "HISS": 0.7, "HSE06, relaxed": 1.2}, "range_in_decades": 0.7, "H's_rate_over_D's": 1.6}, "400 °C": {"prefactor_THz": 6.4, "log10_of_the_rate_per_second": {"r²SCAN": 3.2, "HSE06": 3.8, "DD-PBE0": 3.7, "HISS": 3.4, "HSE06, relaxed": 3.8}, "range_in_decades": 0.6, "H's_rate_over_D's": 1.5}}}]}], "note_on_the_runs": "A run of rough relaxations has up to four, with the time of all and the steps of the longest.", "run_times": ["rough r²SCAN relaxations of a search, in our DFT code, 17 runs (168 atoms): 353 to 1,105 s each on 8 vCPUs (AMD EPYC, Intel Xeon).", "rough r²SCAN bands, with their saddles and descents, in our DFT code, 22 runs (168 atoms): 132 to 2,897 s each on 8 vCPUs (AMD EPYC).", "r²SCAN saddle search and single point, in our DFT code, 4 runs (168 atoms): 213 to 344 s each on 8 vCPUs (AMD EPYC).", "single points in HSE06, DD-PBE0, HISS, with the search for lower states, in our DFT code, 5 runs (168 atoms): 39 to 49 s each on one H200.", "HSE06 saddle search and single point, in our DFT code, 3 runs (168 atoms): 27 to 32 s each on one H200.", "r²SCAN relaxation and single point, in our DFT code, 3 runs (168 atoms): 229 to 287 s each on 8 vCPUs (AMD EPYC).", "HSE06 relaxation and single point, in our DFT code, 3 runs (168 atoms): 23 to 44 s each on one H200.", "the whole cell's rough r²SCAN force constants, by finite differences, in our DFT code, 4 runs (168 atoms): 167 to 199 s each on one H200.", "single points in HSE06, DD-PBE0, HISS, with the search for lower states, in our DFT code (168 atoms): 45 s on one H100."]}